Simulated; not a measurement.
{"series": "Knocking atoms off bare Cu(111), then modified (added Cl: 12 in the cell, or 18.2 per nm²), along the normal", "what_changes": "the kicked atoms", "about": "These values are gathered from the members' own records, and the series may have further members that aren't given here. A pair of members is compared in the methods that have both. The methods disagree on it if two put it in opposite orders, each by more than any stated margin, and it's otherwise too close to tell if one is within that margin. Signs are counted likewise. A percentage is null where the mean size is within the margin. Agreement between methods doesn't show that they're right.", "quantities": [{"quantity": "the frozen removal energy, in eV", "methods_and_checks": ["In VASP, on few k-points. The energy to take the kicked atoms far away with every atom frozen, theirs and the slab's, as single points on the r²SCAN structure. The slab and the free atoms are each neutral, and each the lowest that a few starting spins led to. The other methods start from r²SCAN's electronic states, and only rVV10 has long-range dispersion. Nothing relaxes, so it's more than a desorption energy. It can't be measured."], "members": [{"member": "Cl from atom 70, with 2 bonds to Cu", "note": "Its own record lists doubts.", "r²SCAN": 3.82, "r²SCAN+rVV10": 3.96, "PBEsol": 4.08, "RPBE": 3.27}, {"member": "Cu from atom 55, with 5 bonds to Cl and Cu", "note": "Its own record lists doubts.", "r²SCAN": 4.76, "r²SCAN+rVV10": 4.97, "PBEsol": 4.77, "RPBE": 3.47}, {"member": "CuCl from atom 55, with 6 bonds to Cl and Cu", "note": "Its own record lists doubts.", "r²SCAN": 3.69, "r²SCAN+rVV10": 4.04, "PBEsol": 3.77, "RPBE": 2.03}], "agreement": {"margin": 0.1, "all methods": {"on_each_member's_sign": {"agree": 3, "disagree": 0}, "on_each_pair's_order": {"agree": 2, "disagree": 0, "too_close_to_tell": 1}}, "r²SCAN+rVV10 against r²SCAN": {"on_each_member's_sign": {"agree": 3, "disagree": 0}, "on_each_pair's_order": {"agree": 2, "disagree": 0, "too_close_to_tell": 1}, "mean_difference": 0.233, "mean_absolute_difference_as_percent_of_the_mean_size": 5.7, "mean_absolute_difference_in_changes_between_members_as_percent_of_their_mean_size": 19.6}, "PBEsol against r²SCAN": {"on_each_member's_sign": {"agree": 3, "disagree": 0}, "on_each_pair's_order": {"agree": 3, "disagree": 0}, "mean_difference": 0.117, "mean_absolute_difference_as_percent_of_the_mean_size": 2.9, "mean_absolute_difference_in_changes_between_members_as_percent_of_their_mean_size": 23.4}, "RPBE against r²SCAN": {"on_each_member's_sign": {"agree": 3, "disagree": 0}, "on_each_pair's_order": {"agree": 3, "disagree": 0}, "mean_difference": -1.17, "mean_absolute_difference_as_percent_of_the_mean_size": 28.5, "mean_absolute_difference_in_changes_between_members_as_percent_of_their_mean_size": 103.7}}}]}